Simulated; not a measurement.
{"material": "amorphous Si₉₁Ti₉ oxynitride with 5% N", "family": "silicate, aluminate and oxynitride glasses", "design": {"Al": 0, "Mg": 0, "Sr": 0, "La": 0, "Y": 0, "Sc": 0, "Ta": 0, "Ti": 9, "nitrogen": 5}, "nominal_atomic_percent": {"Si": 30.84, "Ti": 3.05, "O": 62.81, "N": 3.31}, "method": "One small cell of this glass, which a learned potential quenched from the melt. r²SCAN in the DFT code relaxed the atoms without spin, in a cell whose volume the potential had set, and HSE06 was run on the result. A gap lies between a cell's highest filled and lowest empty levels at Γ, so tail and defect states count. The formation energy is from the elements' crystals and O₂ and N₂ molecules, with no correction. The quench is many orders of magnitude faster than any real melt's, and the glass has no hydrogen or pores, so a deposited film may be denser or lighter. This composition may crystallise, unmix or lose nitrogen when it is really melted.", "check_against_measurements": "None of these values has been checked against measurements.", "atoms_in_the_cell": {"N": 2, "O": 51, "Si": 24, "Ti": 3}, "shows_crystalline_order": false, "formation_energy_ev_per_atom": -2.843, "r2scan_gap_ev": 3.744, "hse06_gap_ev": 4.994, "relaxation": {"converged": true, "steps": 5, "energy_change_ev": -0.107, "largest_force_left_ev_per_angstrom": 0.047}, "structure_from_the_learned_potential": {"cubic_cell_side_angstrom": 10.592, "positions_angstrom": {"N": [[4.6, 7.951, 9.491], [9.825, 9.067, 9.778]], "O": [[1.116, 3.175, 8.143], [4.132, 3.258, 3.915], [6.784, 1.976, 3.079], [6.803, 7.978, 8.059], [3.51, 3.838, 8.595], [10.444, 4.314, 4.433], [4.902, 4.421, 6.296], [0.328, 2.216, 5.571], [4.249, 10.417, 0.141], [2.523, 1.773, 9.955], [6.112, 2.058, 5.645], [2.969, 9.538, 8.134], [8.172, 3.221, 4.886], [7.07, 6.546, 2.552], [5.992, 7.05, 4.886], [2.023, 10.043, 5.771], [7.78, 4.565, 9.095], [9.217, 5.671, 0.632], [1.663, 2.607, 3.274], [8.356, 8.314, 1.063], [9.695, 3.341, 9.547], [6.756, 6.642, 10.467], [0.165, 8.159, 7.344], [0.803, 5.707, 6.691], [2.468, 3.876, 5.705], [0.624, 7.932, 1.326], [1.766, 10.464, 0.99], [5.694, 2.767, 8.131], [3.685, 5.975, 4.62], [6.221, 4.501, 4.004], [6.292, 0.146, 7.452], [9.747, 2.086, 3.036], [5.757, 8.556, 1.323], [8.314, 5.872, 4.849], [3.954, 8.689, 4.493], [10.589, 6.36, 9.207], [5.481, 5.574, 8.478], [2.859, 1.422, 7.41], [4.227, 7.57, 6.794], [0.585, 0.065, 7.903], [2.309, 7.006, 8.428], [8.681, 9.751, 7.453], [8.064, 2.144, 7.639], [8.64, 0.381, 1.053], [3.186, 8.281, 1.239], [8.043, 3.376, 1.018], [3.566, 1.823, 1.703], [1.739, 9.274, 3.293], [3.438, 0.66, 3.989], [7.25, 9.912, 9.732], [9.334, 4.268, 6.88]], "Si": [[4.427, 7.319, 5.21], [8.714, 3.508, 8.226], [9.034, 4.505, 5.259], [10.125, 9.433, 8.137], [2.798, 9.818, 4.391], [6.529, 1.743, 7.187], [1.793, 8.981, 1.702], [6.877, 5.997, 4.058], [2.532, 2.545, 8.557], [3.833, 4.406, 5.076], [2.086, 10.592, 7.28], [3.509, 8.031, 8.174], [3.028, 0.828, 0.545], [4.917, 4.185, 7.902], [8.705, 4.335, 10.476], [8.546, 9.686, 0.095], [7.22, 9.569, 8.127], [5.959, 6.989, 9.082], [0.259, 2.703, 4.045], [6.945, 7.469, 1.255], [6.653, 2.941, 4.382], [4.451, 8.817, 0.369], [3.198, 2.087, 3.253], [0.808, 6.769, 7.873]], "Ti": [[8.273, 1.893, 2.018], [10.046, 7.28, 0.103], [0.865, 3.837, 6.501]]}}, "structure_relaxed_by_dft": {"cubic_cell_side_angstrom": 10.592, "positions_angstrom": {"N": [[4.618, 7.975, 9.477], [9.807, 9.04, 9.772]], "O": [[1.131, 3.207, 8.147], [4.087, 3.264, 3.913], [6.818, 1.973, 3.086], [6.83, 7.972, 8.046], [3.525, 3.829, 8.587], [10.451, 4.332, 4.466], [4.882, 4.412, 6.286], [0.326, 2.221, 5.606], [4.241, 10.424, 0.147], [2.513, 1.775, 9.958], [6.129, 2.053, 5.635], [2.959, 9.55, 8.13], [8.199, 3.231, 4.908], [7.059, 6.533, 2.547], [5.977, 7.05, 4.871], [2.003, 10.031, 5.769], [7.76, 4.52, 9.09], [9.197, 5.646, 0.617], [1.632, 2.608, 3.295], [8.341, 8.307, 1.068], [9.694, 3.327, 9.544], [6.745, 6.657, 10.453], [0.2, 8.181, 7.343], [0.824, 5.72, 6.711], [2.465, 3.871, 5.729], [0.661, 7.899, 1.297], [1.769, 10.45, 0.995], [5.728, 2.779, 8.11], [3.661, 5.975, 4.623], [6.245, 4.482, 4.003], [6.3, 0.149, 7.456], [9.742, 2.096, 3.054], [5.747, 8.544, 1.325], [8.292, 5.879, 4.86], [3.936, 8.681, 4.476], [0.015, 6.42, 9.23], [5.482, 5.589, 8.449], [2.841, 1.424, 7.406], [4.227, 7.578, 6.783], [0.579, 0.072, 7.919], [2.332, 7.01, 8.437], [8.688, 9.768, 7.456], [8.087, 2.14, 7.614], [8.627, 0.356, 1.072], [3.197, 8.284, 1.234], [8.062, 3.338, 0.999], [3.531, 1.835, 1.707], [1.727, 9.257, 3.284], [3.397, 0.661, 3.985], [7.252, 9.912, 9.727], [9.336, 4.301, 6.901]], "Si": [[4.413, 7.321, 5.197], [8.724, 3.496, 8.224], [9.042, 4.526, 5.277], [10.129, 9.43, 8.135], [2.776, 9.812, 4.382], [6.554, 1.74, 7.179], [1.804, 8.968, 1.695], [6.87, 5.99, 4.058], [2.541, 2.543, 8.557], [3.812, 4.411, 5.069], [2.068, 0.002, 7.273], [3.516, 8.049, 8.17], [3.012, 0.824, 0.551], [4.931, 4.18, 7.89], [8.7, 4.314, 10.462], [8.538, 9.677, 0.099], [7.229, 9.568, 8.126], [5.963, 6.998, 9.065], [0.234, 2.711, 4.083], [6.937, 7.461, 1.25], [6.7, 2.928, 4.386], [4.455, 8.826, 0.367], [3.158, 2.088, 3.254], [0.834, 6.791, 7.879]], "Ti": [[8.298, 1.879, 2.016], [10.04, 7.27, 0.115], [0.886, 3.859, 6.514]]}}, "run_times": ["a learned potential's quench at 7 K/ps in LAMMPS, 4 melts to a run, 4 runs (399 to 401 atoms): 3,253 to 3,316 s each on 4 vCPUs (AMD EPYC).", "a learned potential's quench of 6 small cells in LAMMPS (80 atoms): 180 s on 4 vCPUs (AMD EPYC).", "r²SCAN relaxation, 6 runs (77 to 82 atoms): 18 to 106 s each on 16 vCPUs (AMD EPYC, Intel Xeon).", "r²SCAN single point, 6 runs (77 to 82 atoms): 5 to 15 s each on 16 vCPUs (AMD EPYC, Intel Xeon).", "HSE06 single point, 6 runs (77 to 82 atoms): 19 to 33 s each on 16 vCPUs (AMD EPYC, Intel Xeon)."]}